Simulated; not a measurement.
{"material": "Fm-3m LaN(100) on P4/nmm SnO(001)", "family": "junctions of semiconductors and insulators", "design": {"substrate": "SnO", "film": "LaN", "fit": 1}, "method": "One abrupt interface between two stoichiometric slabs in vacuum, at 0 K, with the film strained to the substrate. Indices are on the axes of each space group's standard setting. Each crystal was relaxed beforehand in r²SCAN+rVV10 in VASP. The learned potential PET-MAD ranked its faces and endings, and with D3 chose the arrangement, and but for magnetic metals and some other magnets set the film's thinning and inner displacements and each slab's far face, which DFT holds as they are. r²SCAN+rVV10 in our DFT code (PAW, 480 eV, dipole correction) relaxed up to 6 Å on each side of the interface, and the same atoms of each slab alone, for up to three pairs of endings. The values are those of the pair with the highest work of separation less the cost of its two cuts, which is the potential's less what the bare slabs gain in DFT. Band edges are those of the unstrained bulk crystals in HSE06, plus any spin–orbit shift from r²SCAN in VASP, lined up by the atoms' potentials in each slab's middle, and followed to the interface along any field there.", "check_against_measurements": {"summary": "The valence offsets were compared with published measurements on 103 pairs, whatever face was measured, and the conduction offsets on 40, many of them derived from measured gaps. They were 0.91 and 0.93 eV off (root mean square). Half of the valence offsets were within 0.38 eV, but 19 missed by over 1 eV, and the worst by 3.9 eV. Sorted afterwards, those with a face that is said to be made neutral by a partly filled plane, or with a warning of a field, did no better than predicting no change, and those with a gap of over 6 eV were about 1.2 eV off. The work and the dipole are unchecked. About a fifth of the library was added after this comparison: most of its magnets, ordered alloys and semimetals, every crystal of over 24 atoms, and those with Pr, Nd or a noble gas.", "properties": {"valence offset": {"bar": "missed, with a mean error in a change of 0.92 eV, against a bar of 0.35 and 1.76 for predicting no change", "least_change_taken_as_resolved": "0.95 eV"}, "conduction offset": {"bar": "missed, with a mean error in a change of 0.70 eV, against a bar of 0.35 and 1.42 for predicting no change", "least_change_taken_as_resolved": "0.95 eV"}}}, "known_limit": "Our DFT code often warns that a k-mesh, which is shifted off Γ, lacks the crystal's symmetry. For 107 bulk crystals with that warning, the HSE06 gaps were within 0.1 eV of VASP's. Its effect on the slabs is untested.", "warnings": ["Nothing tests how far the two crystals would react in time, or whether this interface could be grown. Other faces, endings or oxygen contents can give very different values."], "caution": "Some of these results are doubtful; see the notes after them.", "substrate": {"formula": "SnO", "space_group": "P4/nmm", "lattice_lengths_A": [3.797, 3.797, 4.771], "face": "(001)", "cells_in_the_ending": 1, "outer_planes_before_relaxing": "Sn, O₂ at 1.2 Å, Sn at 2.3 Å", "on_the_relaxed_bare_face": "each element's outermost atom lies at a depth of 0.0 Å for Sn and 1.2 Å for O", "hse06_gap_eV": 0.24, "r2scan_rvv10_gap_without_spin_orbit_coupling_eV": -0.01, "spin_orbit_coupling_included": true, "bare_ionisation_energy_eV": 4.37, "bare_electron_affinity_eV": 4.12}, "film": {"formula": "LaN", "space_group": "Fm-3m", "lattice_lengths_A": [5.29, 5.29, 5.29], "face": "(100)", "cells_in_the_ending": 1, "outer_planes_before_relaxing": "LaN, LaN at 2.6 Å", "on_the_relaxed_bare_face": "each element's outermost atom lies at a depth of 0.0 Å for La and 0.1 Å for N", "note": "The lattice lengths are the unstrained crystal's, and the bare levels the strained film's.", "hse06_gap_eV": 0.64, "r2scan_rvv10_gap_without_spin_orbit_coupling_eV": 0.13, "spin_orbit_coupling_included": true, "bare_ionisation_energy_eV": 3.53, "bare_electron_affinity_eV": 2.89}, "fit": "1 cell of LaN(100) on 1 of SnO(001), with [01-1] along [100], in 14.4 Å² and 38 atoms; the film is strained by +1.5% and +1.5% in the plane and −0.7% along its normal", "values": {"valence_offset_eV": -0.0, "conduction_offset_eV": 0.4, "work_of_separation_J_per_m2": 0.49, "shortest_distance_across_A": 3.58, "interface_dipole_eV": -0.84, "alignment": "between types I and II, as the two valence edges are nearly level"}, "standard_errors": {"valence_offset_eV": 0.2, "conduction_offset_eV": 0.2, "interface_dipole_eV": 0.2}, "definitions": {"valence_offset_eV": "The film's valence edge less the substrate's.", "conduction_offset_eV": "The film's conduction edge less the substrate's.", "work_of_separation_J_per_m2": "The energy to part the interface into two relaxed slabs, with the film still strained.", "shortest_distance_across_A": "The shortest distance between an atom of the substrate and one of the film.", "interface_dipole_eV": "How far joining raises the film's levels against the substrate's, from where a common vacuum level puts them.", "standard_errors": "Rough allowances for tied endings, a field in a slab, charge in r²SCAN's bands or a semimetal's gap on the k-mesh. They aren't statistical, and leave out the method's own error."}, "search": ["the learned potential PET-MAD, with D3's dispersion, relaxed 32 placings, and has a work of separation of 0.70 J/m² for this one", "SnO ends, before relaxing and in one cell of its face, in Sn, O₂ at 1.2 Å, Sn at 2.3 Å", "LaN ends, before relaxing and in one cell of its face, in LaN, LaN at 2.6 Å"], "other_endings": [], "bonding": "shortest distance across 3.58 Å (La–Sn, the film's atom first); contacts within 1.17 times their covalent radii and 0.7 Å of both atoms' shortest: La–Sn 6.9 per nm² at 3.58 Å", "structure": {"cell_A": [[3.797, 0.0, 0.0], [0.0, 3.797, 0.0], [0.0, 0.0, 60.48]], "symbols": "Sn O O Sn Sn O O Sn Sn O O Sn Sn O O Sn Sn O O Sn La N La N La N La N La N La N La N La N La N", "substrate_atoms": 20, "positions_from_the_learned_potential_A": [[3.79, 1.9, 7.35], [3.79, 0.0, 8.51], [1.89, 1.9, 8.51], [1.89, 0.0, 9.66], [0.0, 1.9, 12.25], [0.0, 0.0, 13.4], [1.9, 1.9, 13.4], [1.9, 0.0, 14.56], [0.0, 1.9, 17.02], [0.0, 0.0, 18.17], [1.9, 1.9, 18.17], [1.9, 0.0, 19.33], [0.0, 1.9, 21.79], [0.0, 0.0, 22.94], [1.9, 1.9, 22.94], [1.9, 0.0, 24.1], [0.01, 1.89, 26.68], [0.01, 3.79, 27.85], [1.9, 1.89, 27.85], [1.9, 3.79, 28.98], [2.31, 3.77, 53.13], [0.26, 1.67, 53.05], [0.38, 1.83, 50.63], [2.28, 3.74, 50.7], [2.27, 3.72, 48.07], [0.37, 1.83, 48.07], [0.37, 1.83, 45.44], [2.27, 3.72, 45.44], [2.27, 3.72, 42.81], [0.37, 1.83, 42.81], [0.37, 1.83, 40.19], [2.27, 3.72, 40.19], [2.27, 3.72, 37.56], [0.37, 1.83, 37.56], [0.4, 1.82, 34.98], [2.26, 3.73, 34.98], [2.35, 3.72, 32.44], [0.16, 1.83, 32.59]], "relaxed_positions_A": [[3.79, 1.9, 7.35], [3.79, 0.0, 8.51], [1.89, 1.9, 8.51], [1.89, 0.0, 9.66], [0.0, 1.9, 12.25], [0.0, 0.0, 13.4], [1.9, 1.9, 13.4], [1.9, 0.0, 14.56], [0.0, 1.9, 17.02], [0.0, 0.0, 18.17], [1.9, 1.9, 18.17], [1.9, 0.0, 19.33], [0.0, 1.9, 21.79], [0.0, 0.0, 22.94], [1.9, 1.9, 22.94], [1.9, 0.0, 24.1], [0.0, 1.89, 26.61], [0.0, 3.79, 27.77], [1.9, 1.89, 27.77], [1.89, 3.79, 28.91], [2.33, 3.78, 53.21], [0.28, 1.67, 53.12], [0.4, 1.84, 50.7], [2.3, 3.75, 50.77], [2.29, 3.73, 48.14], [0.39, 1.83, 48.14], [0.39, 1.83, 45.51], [2.29, 3.73, 45.51], [2.29, 3.73, 42.89], [0.39, 1.83, 42.89], [0.39, 1.83, 40.26], [2.29, 3.73, 40.26], [2.29, 3.73, 37.63], [0.39, 1.83, 37.63], [0.43, 1.83, 35.0], [2.28, 3.73, 34.96], [2.38, 3.73, 32.45], [0.17, 1.83, 32.6]], "largest_force_eV_per_A": 0.023}, "notes_on_the_results": {"warnings": ["r²SCAN all but closes SnO's gap, so its edges are less sure.", "In r²SCAN's narrower gaps the two crystals' bands overlap, so charge that passes between them may make the offsets too small."]}, "run_times": ["structure search with the learned potential PET-MAD and D3 (38 atoms): 61 s on 16 vCPUs (Intel Xeon).", "r²SCAN+rVV10 potentials and edges of a bulk crystal in our DFT code, 2 runs (2 to 4 atoms): 3 to 7 s each on 16 vCPUs (AMD EPYC, Intel Xeon).", "HSE06 band edges of a bulk crystal in our DFT code, 2 runs (2 to 4 atoms): 4 to 8 s each on 16 vCPUs (AMD EPYC).", "r²SCAN+rVV10 relaxation of a slab in our DFT code, 3 runs (18 to 38 atoms): 23 to 176 s each on 16 vCPUs (AMD EPYC, Intel Xeon).", "r²SCAN+rVV10 single point of a slab in our DFT code, 3 runs (18 to 38 atoms): 22 to 107 s each on 16 vCPUs (Intel Xeon)."]}